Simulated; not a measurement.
{"series": "Wet etching by H₃O⁺ (hydrolysis), with 3 further water molecules: Ge–H, with H or GeH₃ on the centre", "what_changes": "the number of GeH₃ groups on the centre", "about": "These values are gathered from the members' own records, and the series may have further members that aren't given here. A pair of members is compared in the methods that have both. The methods disagree on it if two put it in opposite orders, each by more than any stated margin, and it's otherwise too close to tell if one is within that margin. Signs are counted likewise. A percentage is null where the mean size is within the margin. Agreement between methods doesn't show that they're right.", "quantities": [{"quantity": "the free-energy barrier at 25 °C, in kJ/mol, as the largest rise from the separate reactants, their complex or an intermediate", "methods_and_checks": ["Each cluster is a free molecule, whose name gives the bond that breaks after a dash, or as atoms 1 and 2 of its SMILES, and one step's rate isn't a film's etch rate. The functionals' values are def2-TZVPD single points by PySCF 2.15.1, in SMD water unless another continuum is named, on B3LYP-D4's structures, which a learned potential proposed, and with B3LYP-D4's vibrations. Any CCSD(T) is Psi4 1.11's DLPNO, with MP2's correction to the basis limit and ωB97M-V's solvation. The separate reactants are the cluster alone, and the etchant with its waters, each at 1 mol/L but for water, which is pure. Every method's barrier is along the path whose top is the lowest found by ωB97M-V, though it may start from a minimum beside that path, and every method's highest free energy is on that same path, which needn't be the lowest by the other methods. These calculations missed their check against measurements. ωB97M-V's barriers are 13 kJ/mol (17%) off on average for molecules in water, and order 49 of 53 clearly different pairs rightly, but its differences are about as far off as the measured ones are large. Against films' etch rates it's 27 kJ/mol (30%) off for Si, Ge and their compounds, and 44 (54%) too low for metals' oxides. It orders only 24 of 35 clear pairs of films rightly, and wrongly makes nitride faster than silica in dilute HF, and Ge slower than Si in H₂O₂.", "Water's own path also runs in such a bath, so a barrier above water's doesn't mean that this etchant slows the step."], "members": [{"member": "GeH₃–H", "note": "Direct.", "ωB97M-V": 144.4, "PBE0-D3(BJ)": 139.3, "r²SCAN-D4": 131.6, "LC-ωPBE-D3(BJ)": 150.4, "CCSD(T)": 154.8, "ωB97M-V in C-PCM": 147.5}, {"member": "GeH₂(GeH₃)–H", "note": "Direct.", "ωB97M-V": 144.1, "PBE0-D3(BJ)": 140.2, "r²SCAN-D4": 132.7, "LC-ωPBE-D3(BJ)": 149.3, "ωB97M-V in C-PCM": 151.0}, {"member": "GeH(GeH₃)₂–H", "note": "Direct.", "ωB97M-V": 140.5, "PBE0-D3(BJ)": 136.7, "r²SCAN-D4": 129.7, "LC-ωPBE-D3(BJ)": 145.7, "ωB97M-V in C-PCM": 148.2}, {"member": "Ge(GeH₃)₃–H", "note": "Direct.", "ωB97M-V": 143.2, "PBE0-D3(BJ)": 142.3, "r²SCAN-D4": 134.6, "LC-ωPBE-D3(BJ)": 149.6, "ωB97M-V in C-PCM": 156.3}], "agreement": {"margin": 4.0, "all methods": {"on_each_member's_sign": {"agree": 4, "disagree": 0}, "on_each_pair's_order": {"agree": 0, "disagree": 0, "too_close_to_tell": 6}}, "PBE0-D3(BJ) against ωB97M-V": {"on_each_member's_sign": {"agree": 4, "disagree": 0}, "on_each_pair's_order": {"agree": 0, "disagree": 0, "too_close_to_tell": 6}, "mean_difference": -3.42, "mean_absolute_difference_as_percent_of_the_mean_size": 2.4, "mean_absolute_difference_in_changes_between_members_as_percent_of_their_mean_size": null}, "r²SCAN-D4 against ωB97M-V": {"on_each_member's_sign": {"agree": 4, "disagree": 0}, "on_each_pair's_order": {"agree": 0, "disagree": 0, "too_close_to_tell": 6}, "mean_difference": -10.9, "mean_absolute_difference_as_percent_of_the_mean_size": 7.6, "mean_absolute_difference_in_changes_between_members_as_percent_of_their_mean_size": null}, "LC-ωPBE-D3(BJ) against ωB97M-V": {"on_each_member's_sign": {"agree": 4, "disagree": 0}, "on_each_pair's_order": {"agree": 0, "disagree": 0, "too_close_to_tell": 6}, "mean_difference": 5.7, "mean_absolute_difference_as_percent_of_the_mean_size": 4.0, "mean_absolute_difference_in_changes_between_members_as_percent_of_their_mean_size": null}, "ωB97M-V in C-PCM against ωB97M-V": {"on_each_member's_sign": {"agree": 4, "disagree": 0}, "on_each_pair's_order": {"agree": 0, "disagree": 0, "too_close_to_tell": 6}, "mean_difference": 7.7, "mean_absolute_difference_as_percent_of_the_mean_size": 5.4, "mean_absolute_difference_in_changes_between_members_as_percent_of_their_mean_size": null}}}, {"quantity": "the path's highest free energy above the separate reactants at 25 °C, in kJ/mol", "methods_and_checks": ["Each cluster is a free molecule, whose name gives the bond that breaks after a dash, or as atoms 1 and 2 of its SMILES, and one step's rate isn't a film's etch rate. The functionals' values are def2-TZVPD single points by PySCF 2.15.1, in SMD water unless another continuum is named, on B3LYP-D4's structures, which a learned potential proposed, and with B3LYP-D4's vibrations. Any CCSD(T) is Psi4 1.11's DLPNO, with MP2's correction to the basis limit and ωB97M-V's solvation. The separate reactants are the cluster alone, and the etchant with its waters, each at 1 mol/L but for water, which is pure. Every method's barrier is along the path whose top is the lowest found by ωB97M-V, though it may start from a minimum beside that path, and every method's highest free energy is on that same path, which needn't be the lowest by the other methods. These calculations missed their check against measurements. ωB97M-V's barriers are 13 kJ/mol (17%) off on average for molecules in water, and order 49 of 53 clearly different pairs rightly, but its differences are about as far off as the measured ones are large. Against films' etch rates it's 27 kJ/mol (30%) off for Si, Ge and their compounds, and 44 (54%) too low for metals' oxides. It orders only 24 of 35 clear pairs of films rightly, and wrongly makes nitride faster than silica in dilute HF, and Ge slower than Si in H₂O₂.", "Water's own path also runs in such a bath, so a barrier above water's doesn't mean that this etchant slows the step."], "members": [{"member": "GeH₃–H", "ωB97M-V": 144.4, "PBE0-D3(BJ)": 139.3, "r²SCAN-D4": 131.6, "LC-ωPBE-D3(BJ)": 150.4, "CCSD(T)": 154.8, "ωB97M-V in C-PCM": 147.5}, {"member": "GeH₂(GeH₃)–H", "ωB97M-V": 144.1, "PBE0-D3(BJ)": 140.2, "r²SCAN-D4": 132.7, "LC-ωPBE-D3(BJ)": 149.3, "ωB97M-V in C-PCM": 151.0}, {"member": "GeH(GeH₃)₂–H", "ωB97M-V": 140.5, "PBE0-D3(BJ)": 136.7, "r²SCAN-D4": 129.7, "LC-ωPBE-D3(BJ)": 145.7, "ωB97M-V in C-PCM": 148.2}, {"member": "Ge(GeH₃)₃–H", "ωB97M-V": 143.2, "PBE0-D3(BJ)": 142.3, "r²SCAN-D4": 134.6, "LC-ωPBE-D3(BJ)": 149.6, "ωB97M-V in C-PCM": 156.3}], "agreement": {"margin": 4.0, "all methods": {"on_each_member's_sign": {"agree": 4, "disagree": 0}, "on_each_pair's_order": {"agree": 0, "disagree": 0, "too_close_to_tell": 6}}, "PBE0-D3(BJ) against ωB97M-V": {"on_each_member's_sign": {"agree": 4, "disagree": 0}, "on_each_pair's_order": {"agree": 0, "disagree": 0, "too_close_to_tell": 6}, "mean_difference": -3.42, "mean_absolute_difference_as_percent_of_the_mean_size": 2.4, "mean_absolute_difference_in_changes_between_members_as_percent_of_their_mean_size": null}, "r²SCAN-D4 against ωB97M-V": {"on_each_member's_sign": {"agree": 4, "disagree": 0}, "on_each_pair's_order": {"agree": 0, "disagree": 0, "too_close_to_tell": 6}, "mean_difference": -10.9, "mean_absolute_difference_as_percent_of_the_mean_size": 7.6, "mean_absolute_difference_in_changes_between_members_as_percent_of_their_mean_size": null}, "LC-ωPBE-D3(BJ) against ωB97M-V": {"on_each_member's_sign": {"agree": 4, "disagree": 0}, "on_each_pair's_order": {"agree": 0, "disagree": 0, "too_close_to_tell": 6}, "mean_difference": 5.7, "mean_absolute_difference_as_percent_of_the_mean_size": 4.0, "mean_absolute_difference_in_changes_between_members_as_percent_of_their_mean_size": null}, "ωB97M-V in C-PCM against ωB97M-V": {"on_each_member's_sign": {"agree": 4, "disagree": 0}, "on_each_pair's_order": {"agree": 0, "disagree": 0, "too_close_to_tell": 6}, "mean_difference": 7.7, "mean_absolute_difference_as_percent_of_the_mean_size": 5.4, "mean_absolute_difference_in_changes_between_members_as_percent_of_their_mean_size": null}}}]}